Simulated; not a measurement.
{"material": "Pmc2₁ AlGaN₂(010) [wurtzite (10-10)] on C2/c LaNbO₄(110)", "family": "junctions of semiconductors and insulators", "design": {"substrate": "LaNbO4", "film": "AlGaN2", "fit": 1}, "method": "One abrupt interface between two stoichiometric slabs in vacuum, at 0 K, with the film strained to the substrate. Indices are on the axes of each space group's standard setting. Each crystal was relaxed beforehand in r²SCAN+rVV10 in VASP. The learned potential PET-MAD ranked its faces and endings, and with D3 chose the arrangement, and but for magnetic metals and some other magnets set the film's thinning and inner displacements and each slab's far face, which DFT holds as they are. r²SCAN+rVV10 in our DFT code (PAW, 480 eV, dipole correction) relaxed up to 6 Å on each side of the interface, and the same atoms of each slab alone, for up to three pairs of endings. The values are those of the pair with the highest work of separation less the cost of its two cuts, which is the potential's less what the bare slabs gain in DFT. Band edges are those of the unstrained bulk crystals in HSE06, plus any spin–orbit shift from r²SCAN in VASP, lined up by the atoms' potentials in each slab's middle, and followed to the interface along any field there.", "check_against_measurements": {"summary": "The valence offsets were compared with published measurements on 103 pairs, whatever face was measured, and the conduction offsets on 40, many of them derived from measured gaps. They were 0.91 and 0.93 eV off (root mean square). Half of the valence offsets were within 0.38 eV, but 19 missed by over 1 eV, and the worst by 3.9 eV. Sorted afterwards, those with a face that is said to be made neutral by a partly filled plane, or with a warning of a field, did no better than predicting no change, and those with a gap of over 6 eV were about 1.2 eV off. The work and the dipole are unchecked. About a fifth of the library was added after this comparison: most of its magnets, ordered alloys and semimetals, every crystal of over 24 atoms, and those with Pr, Nd or a noble gas.", "properties": {"valence offset": {"bar": "missed, with a mean error in a change of 0.92 eV, against a bar of 0.35 and 1.76 for predicting no change", "least_change_taken_as_resolved": "0.95 eV"}, "conduction offset": {"bar": "missed, with a mean error in a change of 0.70 eV, against a bar of 0.35 and 1.42 for predicting no change", "least_change_taken_as_resolved": "0.95 eV"}}}, "known_limit": "Our DFT code often warns that a k-mesh, which is shifted off Γ, lacks the crystal's symmetry. For 107 bulk crystals with that warning, the HSE06 gaps were within 0.1 eV of VASP's. Its effect on the slabs is untested.", "warnings": ["Under this face, AlGaN₂'s ordered cell has planes with unlike shares of Ga and Al, where a random alloy's are alike. So its bare levels and the values belong to this ordering and ending, and needn't be the alloy's.", "AlGaN₂ is a small ordered cell, which stands for a crystal whose mixed atoms are usually disordered. Its gap and band edges may differ from a random one's by a few tenths of an eV.", "Nothing tests how far the two crystals would react in time, or whether this interface could be grown. Other faces, endings or oxygen contents can give very different values."], "caution": "Some of these results are doubtful; see the notes after them.", "substrate": {"formula": "LaNbO4", "space_group": "C2/c", "lattice_lengths_A": [7.321, 11.467, 5.193], "face": "(110)", "cells_in_the_ending": 1, "outer_planes_before_relaxing": "LaO, O at 0.5 Å, O at 0.8 Å, NbO at 1.4 Å", "on_the_relaxed_bare_face": "each element's outermost atom lies at a depth of 0.0 Å for O, 0.3 Å for La and 1.3 Å for Nb", "hse06_gap_eV": 5.26, "r2scan_rvv10_gap_without_spin_orbit_coupling_eV": 4.21, "spin_orbit_coupling_included": true, "bare_ionisation_energy_eV": 5.95, "bare_electron_affinity_eV": 0.68}, "film": {"formula": "AlGaN2", "space_group": "Pmc2_1", "lattice_lengths_A": [3.141, 5.435, 5.088], "face": "(010)", "cells_in_the_ending": 1, "outer_planes_before_relaxing": "GaN, AlN at 0.9 Å, AlN at 2.7 Å", "on_the_relaxed_bare_face": "each element's outermost atom lies at a depth of 0.0 Å for N, 0.2 Å for Ga and 0.7 Å for Al", "note": "The lattice lengths are the unstrained crystal's, and the bare levels the strained film's.", "hse06_gap_eV": 4.39, "r2scan_rvv10_gap_without_spin_orbit_coupling_eV": 3.55, "spin_orbit_coupling_included": true, "bare_ionisation_energy_eV": 6.87, "bare_electron_affinity_eV": 2.48}, "fit": "4 cells of AlGaN₂(010) on 2 of LaNbO₄(110), with [001] along [001], in 66.1 Å² and 224 atoms; the film is strained by +3.4% and +0.1% in the plane and −0.9% along its normal", "values": {"valence_offset_eV": 1.0, "conduction_offset_eV": 0.13, "work_of_separation_J_per_m2": 1.24, "shortest_distance_across_A": 1.91, "interface_dipole_eV": 1.92, "alignment": "between types I and II, as the two conduction edges are nearly level"}, "standard_errors": {}, "definitions": {"valence_offset_eV": "The film's valence edge less the substrate's.", "conduction_offset_eV": "The film's conduction edge less the substrate's.", "work_of_separation_J_per_m2": "The energy to part the interface into two relaxed slabs, with the film still strained.", "shortest_distance_across_A": "The shortest distance between an atom of the substrate and one of the film.", "interface_dipole_eV": "How far joining raises the film's levels against the substrate's, from where a common vacuum level puts them."}, "search": ["the learned potential PET-MAD, with D3's dispersion, relaxed 32 placings, and has a work of separation of 1.26 J/m² for this one", "LaNbO₄ ends, before relaxing and in one cell of its face, in LaO, O at 0.5 Å, O at 0.8 Å, NbO at 1.4 Å", "AlGaN₂ ends, before relaxing and in one cell of its face, in GaN, AlN at 0.9 Å, AlN at 2.7 Å", "AlGaN₂'s indices are on its ordered cell's axes, and its (010) is the (10-10) face of its parent wurtzite"], "other_endings": [], "bonding": "shortest distance across 1.91 Å (Ga–O, the film's atom first); contacts within 1.17 times their covalent radii and 0.7 Å of both atoms' shortest: Ga–O 4.5 per nm² at 1.91–1.99 Å, N–La 7.6 per nm² at 2.61–3.07 Å, Al–La 3.0 per nm² at 3.08–3.11 Å", "structure": {"cell_A": [[5.193, 0.0, 0.0], [0.408, 12.736, 0.0], [0.0, 0.0, 53.76]], "symbols": "La O O O Nb O O Nb O O O La La O O O Nb O O Nb O O O La La O O O Nb O O Nb O O O La La O O O Nb O O Nb O O O La La O O O Nb O O Nb O O O La La O O O Nb O O Nb O O O La La O O O Nb O O Nb O O O La La O O O Nb O O Nb O O O La Ga N Al N N Al N Ga Ga N Al N N Al N Ga Ga N Al N N Al N Ga Ga N Al N N Al N Ga Ga N Al N N Al N Ga Ga N Al N N Al N Ga Ga N Al N N Al N Ga Ga N Al N N Al N Ga Ga N Al N N Al N Ga Ga N Al N N Al N Ga Ga N Al N N Al N Ga Ga N Al N N Al N Ga Ga N Al N N Al N Ga Ga N Al N N Al N Ga Ga N Al N N Al N Ga Ga N Al N N Al N Ga", "substrate_atoms": 96, "positions_from_the_learned_potential_A": [[0.15, 4.52, 7.07], [4.1, 0.06, 6.74], [0.99, 2.34, 7.38], [3.65, 2.99, 7.67], [5.07, 0.95, 8.0], [4.02, 6.0, 8.32], [1.33, 4.52, 8.97], [2.54, 3.08, 9.19], [4.01, 1.13, 9.59], [1.48, 1.83, 10.14], [3.72, 3.81, 10.42], [5.11, 5.91, 10.54], [4.92, 2.21, 11.82], [1.14, 4.27, 11.89], [3.45, 6.26, 12.32], [3.25, 0.56, 12.65], [2.32, 4.96, 13.15], [3.5, 3.55, 13.39], [0.94, 2.14, 13.94], [2.11, 0.73, 14.18], [1.18, 5.13, 14.68], [3.78, 5.79, 15.0], [3.29, 1.42, 15.44], [4.71, 3.48, 15.51], [2.11, 6.16, 16.81], [0.73, 1.86, 16.88], [3.05, 3.85, 17.31], [0.45, 4.52, 17.64], [1.91, 2.55, 18.14], [3.09, 1.14, 18.38], [3.33, 6.1, 18.93], [4.51, 4.69, 19.17], [0.78, 2.71, 19.67], [3.37, 3.38, 19.99], [0.49, 5.38, 20.42], [4.32, 1.06, 20.5], [1.83, 3.73, 21.77], [3.14, 5.72, 21.66], [2.45, 1.4, 21.94], [0.11, 2.16, 22.71], [1.47, 0.3, 23.11], [0.86, 5.25, 23.36], [3.5, 3.93, 23.81], [4.52, 2.44, 24.4], [0.46, 0.52, 24.76], [3.1, 1.28, 24.64], [0.59, 3.34, 25.57], [2.34, 5.25, 25.4], [2.95, 10.89, 7.07], [1.71, 6.42, 6.74], [3.79, 8.71, 7.38], [1.26, 9.36, 7.67], [2.68, 7.32, 8.0], [1.62, 12.37, 8.32], [4.13, 10.89, 8.97], [5.34, 9.45, 9.19], [1.62, 7.5, 9.59], [4.28, 8.2, 10.14], [1.33, 10.18, 10.42], [2.72, 12.28, 10.54], [2.52, 8.57, 11.82], [3.94, 10.64, 11.89], [1.06, 12.63, 12.32], [0.86, 6.93, 12.65], [5.12, 11.33, 13.15], [1.1, 9.92, 13.39], [3.74, 8.51, 13.94], [4.92, 7.1, 14.18], [3.98, 11.49, 14.68], [1.39, 12.16, 15.0], [0.9, 7.79, 15.44], [2.32, 9.85, 15.51], [4.92, 12.53, 16.81], [3.53, 8.23, 16.88], [0.65, 10.22, 17.31], [3.25, 10.89, 17.64], [4.71, 8.92, 18.14], [0.7, 7.5, 18.38], [0.94, 12.47, 18.93], [2.11, 11.05, 19.17], [3.58, 9.08, 19.67], [0.98, 9.75, 19.99], [3.29, 11.74, 20.42], [1.91, 7.46, 20.53], [4.39, 10.1, 21.83], [0.58, 12.19, 22.07], [5.11, 7.75, 21.97], [2.29, 8.9, 22.87], [4.52, 6.2, 22.83], [2.99, 11.59, 23.36], [4.96, 9.71, 24.12], [1.4, 8.95, 24.5], [3.69, 6.77, 24.32], [1.15, 7.39, 25.55], [1.81, 10.28, 25.77], [4.18, 11.73, 25.36], [2.93, 0.6, 46.83], [1.12, 0.58, 47.02], [0.88, 11.74, 46.3], [4.15, 11.72, 46.21], [1.54, 11.73, 44.46], [3.45, 11.74, 44.39], [3.72, 0.58, 43.59], [0.52, 0.6, 43.56], [3.1, 0.6, 41.73], [1.11, 0.58, 41.69], [0.86, 11.74, 40.84], [4.14, 11.73, 40.81], [1.54, 11.73, 39.08], [3.45, 11.74, 39.05], [3.71, 0.58, 38.2], [0.5, 0.6, 38.16], [3.1, 0.6, 36.34], [1.11, 0.58, 36.31], [0.86, 11.74, 35.46], [4.14, 11.73, 35.43], [1.54, 11.73, 33.69], [3.45, 11.74, 33.66], [3.71, 0.58, 32.81], [0.5, 0.6, 32.78], [3.11, 0.62, 30.97], [1.12, 0.6, 30.92], [0.88, 11.72, 30.16], [4.17, 11.73, 30.13], [1.61, 11.74, 28.37], [3.52, 11.71, 28.39], [3.74, 0.53, 27.49], [0.38, 0.6, 27.75], [3.24, 10.15, 46.83], [1.43, 10.13, 47.02], [0.78, 8.55, 46.3], [4.05, 8.54, 46.21], [1.44, 8.54, 44.46], [3.34, 8.55, 44.39], [4.02, 10.13, 43.59], [0.83, 10.15, 43.56], [3.41, 10.15, 41.73], [1.42, 10.13, 41.69], [0.76, 8.55, 40.84], [4.03, 8.55, 40.81], [1.44, 8.55, 39.08], [3.35, 8.55, 39.05], [4.01, 10.13, 38.2], [0.81, 10.15, 38.16], [3.41, 10.15, 36.34], [1.42, 10.13, 36.31], [0.76, 8.55, 35.46], [4.03, 8.55, 35.43], [1.44, 8.55, 33.69], [3.35, 8.55, 33.66], [4.01, 10.13, 32.81], [0.81, 10.15, 32.78], [3.42, 10.12, 30.97], [1.44, 10.12, 30.93], [0.76, 8.54, 30.08], [4.04, 8.55, 30.02], [1.46, 8.54, 28.31], [3.39, 8.56, 28.19], [4.14, 10.2, 27.46], [0.86, 10.15, 27.54], [3.13, 6.97, 46.83], [1.33, 6.95, 47.02], [0.68, 5.37, 46.3], [3.95, 5.36, 46.21], [1.33, 5.36, 44.46], [3.24, 5.37, 44.39], [3.92, 6.95, 43.59], [0.73, 6.96, 43.56], [3.3, 6.96, 41.73], [1.32, 6.95, 41.69], [0.66, 5.37, 40.84], [3.93, 5.37, 40.81], [1.33, 5.37, 39.08], [3.25, 5.37, 39.05], [3.91, 6.95, 38.2], [0.71, 6.97, 38.16], [3.3, 6.96, 36.34], [1.32, 6.95, 36.31], [0.66, 5.37, 35.46], [3.93, 5.37, 35.43], [1.33, 5.37, 33.69], [3.25, 5.37, 33.66], [3.91, 6.95, 32.81], [0.71, 6.97, 32.78], [3.31, 6.98, 30.95], [1.32, 6.94, 30.9], [0.64, 5.38, 30.03], [3.92, 5.35, 30.06], [1.27, 5.36, 28.14], [3.23, 5.38, 28.32], [3.84, 6.92, 27.45], [0.52, 7.06, 27.42], [3.03, 3.79, 46.83], [1.23, 3.77, 47.02], [0.57, 2.19, 46.3], [3.85, 2.17, 46.21], [1.23, 2.18, 44.46], [3.14, 2.19, 44.39], [3.82, 3.77, 43.59], [0.62, 3.78, 43.56], [3.2, 3.78, 41.73], [1.21, 3.76, 41.69], [0.55, 2.18, 40.84], [3.83, 2.18, 40.81], [1.23, 2.18, 39.08], [3.15, 2.18, 39.05], [3.81, 3.76, 38.2], [0.61, 3.78, 38.16], [3.2, 3.78, 36.34], [1.21, 3.76, 36.31], [0.55, 2.18, 35.46], [3.83, 2.18, 35.43], [1.23, 2.18, 33.69], [3.15, 2.18, 33.66], [3.81, 3.76, 32.81], [0.61, 3.78, 32.78], [3.2, 3.78, 30.96], [1.21, 3.79, 30.9], [0.53, 2.21, 30.11], [3.81, 2.18, 30.02], [1.19, 2.19, 28.31], [3.1, 2.19, 28.2], [3.65, 3.79, 27.4], [0.35, 3.71, 27.44]], "relaxed_positions_A": [[0.15, 4.52, 7.07], [4.1, 0.06, 6.74], [0.99, 2.34, 7.38], [3.65, 2.99, 7.67], [5.07, 0.95, 8.0], [4.02, 6.0, 8.32], [1.33, 4.52, 8.97], [2.54, 3.08, 9.19], [4.01, 1.13, 9.59], [1.48, 1.83, 10.14], [3.72, 3.81, 10.42], [5.11, 5.91, 10.54], [4.92, 2.21, 11.82], [1.14, 4.27, 11.89], [3.45, 6.26, 12.32], [3.25, 0.56, 12.65], [2.32, 4.96, 13.15], [3.5, 3.55, 13.39], [0.94, 2.14, 13.94], [2.11, 0.73, 14.18], [1.18, 5.13, 14.68], [3.78, 5.79, 15.0], [3.29, 1.42, 15.44], [4.71, 3.48, 15.51], [2.11, 6.16, 16.81], [0.73, 1.86, 16.88], [3.05, 3.85, 17.31], [0.45, 4.52, 17.64], [1.91, 2.55, 18.14], [3.09, 1.14, 18.38], [3.33, 6.1, 18.93], [4.51, 4.69, 19.17], [0.78, 2.71, 19.67], [3.37, 3.38, 19.99], [0.49, 5.38, 20.42], [4.33, 1.06, 20.5], [1.83, 3.73, 21.77], [3.14, 5.72, 21.66], [2.45, 1.39, 21.95], [0.12, 2.17, 22.75], [1.47, 0.33, 23.16], [0.85, 5.24, 23.38], [3.5, 3.93, 23.82], [4.52, 2.45, 24.43], [0.47, 0.56, 24.85], [3.09, 1.28, 24.63], [0.59, 3.38, 25.59], [2.33, 5.27, 25.38], [2.95, 10.89, 7.07], [1.71, 6.42, 6.74], [3.79, 8.71, 7.38], [1.26, 9.36, 7.67], [2.68, 7.32, 8.0], [1.62, 12.37, 8.32], [4.13, 10.89, 8.97], [5.34, 9.45, 9.19], [1.62, 7.5, 9.59], [4.28, 8.2, 10.14], [1.33, 10.18, 10.42], [2.72, 12.28, 10.54], [2.52, 8.57, 11.82], [3.94, 10.64, 11.89], [1.06, 12.63, 12.32], [0.86, 6.93, 12.65], [5.12, 11.33, 13.15], [1.1, 9.92, 13.39], [3.74, 8.51, 13.94], [4.92, 7.1, 14.18], [3.98, 11.49, 14.68], [1.39, 12.16, 15.0], [0.9, 7.79, 15.44], [2.32, 9.85, 15.51], [4.92, 12.53, 16.81], [3.53, 8.23, 16.88], [0.65, 10.22, 17.31], [3.25, 10.89, 17.64], [4.71, 8.92, 18.14], [0.7, 7.5, 18.38], [0.94, 12.47, 18.93], [2.11, 11.05, 19.17], [3.58, 9.08, 19.67], [0.98, 9.75, 19.99], [3.29, 11.74, 20.42], [1.91, 7.47, 20.52], [4.41, 10.11, 21.82], [0.56, 12.2, 22.14], [5.12, 7.75, 21.98], [2.29, 8.92, 22.85], [4.51, 6.21, 22.83], [2.96, 11.59, 23.4], [4.97, 9.69, 24.13], [1.42, 8.96, 24.49], [3.66, 6.81, 24.3], [1.14, 7.41, 25.56], [1.8, 10.3, 25.77], [4.21, 11.73, 25.34], [2.93, 0.62, 46.83], [1.12, 0.6, 47.02], [0.88, 11.75, 46.31], [4.15, 11.74, 46.22], [1.54, 11.74, 44.47], [3.44, 11.75, 44.39], [3.71, 0.6, 43.6], [0.52, 0.61, 43.57], [3.1, 0.61, 41.74], [1.11, 0.6, 41.7], [0.86, 11.75, 40.85], [4.13, 11.75, 40.82], [1.54, 11.75, 39.09], [3.45, 11.75, 39.06], [3.7, 0.6, 38.21], [0.5, 0.61, 38.17], [3.1, 0.61, 36.35], [1.11, 0.6, 36.31], [0.86, 11.75, 35.46], [4.13, 11.75, 35.43], [1.54, 11.75, 33.7], [3.45, 11.75, 33.67], [3.7, 0.6, 32.82], [0.5, 0.61, 32.78], [3.1, 0.64, 30.97], [1.11, 0.61, 30.94], [0.88, 11.75, 30.14], [4.17, 11.75, 30.14], [1.62, 11.77, 28.36], [3.53, 11.74, 28.38], [3.75, 0.55, 27.49], [0.42, 0.62, 27.67], [3.23, 10.17, 46.83], [1.43, 10.15, 47.02], [0.77, 8.57, 46.31], [4.05, 8.56, 46.22], [1.43, 8.56, 44.47], [3.34, 8.57, 44.39], [4.02, 10.15, 43.6], [0.82, 10.16, 43.57], [3.4, 10.16, 41.74], [1.41, 10.15, 41.7], [0.75, 8.57, 40.85], [4.03, 8.57, 40.82], [1.43, 8.57, 39.09], [3.35, 8.57, 39.06], [4.01, 10.15, 38.21], [0.81, 10.17, 38.17], [3.4, 10.16, 36.35], [1.41, 10.15, 36.31], [0.75, 8.57, 35.46], [4.03, 8.57, 35.43], [1.43, 8.57, 33.7], [3.35, 8.57, 33.67], [4.01, 10.15, 32.82], [0.81, 10.17, 32.78], [3.42, 10.14, 30.97], [1.43, 10.14, 30.94], [0.76, 8.57, 30.08], [4.04, 8.57, 30.03], [1.47, 8.56, 28.32], [3.39, 8.58, 28.19], [4.16, 10.22, 27.47], [0.88, 10.17, 27.53], [3.13, 6.99, 46.83], [1.32, 6.97, 47.02], [0.67, 5.39, 46.31], [3.94, 5.37, 46.22], [1.33, 5.38, 44.47], [3.24, 5.39, 44.39], [3.92, 6.97, 43.6], [0.72, 6.98, 43.57], [3.3, 6.98, 41.74], [1.31, 6.96, 41.7], [0.65, 5.38, 40.85], [3.93, 5.38, 40.82], [1.33, 5.38, 39.09], [3.25, 5.38, 39.06], [3.91, 6.96, 38.21], [0.7, 6.98, 38.17], [3.3, 6.98, 36.35], [1.31, 6.96, 36.31], [0.65, 5.38, 35.46], [3.93, 5.38, 35.43], [1.33, 5.38, 33.7], [3.25, 5.38, 33.67], [3.91, 6.96, 32.82], [0.7, 6.98, 32.78], [3.31, 7.0, 30.95], [1.31, 6.96, 30.91], [0.64, 5.4, 30.03], [3.92, 5.37, 30.08], [1.28, 5.38, 28.15], [3.24, 5.4, 28.32], [3.85, 6.93, 27.47], [0.53, 7.08, 27.42], [3.03, 3.8, 46.83], [1.22, 3.78, 47.02], [0.57, 2.2, 46.31], [3.84, 2.19, 46.22], [1.23, 2.19, 44.47], [3.14, 2.2, 44.39], [3.82, 3.78, 43.6], [0.62, 3.8, 43.57], [3.2, 3.8, 41.74], [1.21, 3.78, 41.7], [0.55, 2.2, 40.85], [3.83, 2.2, 40.82], [1.23, 2.2, 39.09], [3.14, 2.2, 39.06], [3.81, 3.78, 38.21], [0.6, 3.8, 38.17], [3.2, 3.8, 36.35], [1.21, 3.78, 36.31], [0.55, 2.2, 35.46], [3.83, 2.2, 35.43], [1.23, 2.2, 33.7], [3.14, 2.2, 33.67], [3.81, 3.78, 32.82], [0.6, 3.8, 32.78], [3.19, 3.79, 30.96], [1.2, 3.8, 30.91], [0.53, 2.22, 30.11], [3.81, 2.2, 30.03], [1.2, 2.2, 28.32], [3.11, 2.2, 28.21], [3.66, 3.81, 27.43], [0.36, 3.73, 27.45]], "largest_force_eV_per_A": 0.019}, "notes_on_the_results": {"warnings": ["The joined cell has rearranged, moving an atom of O in LaNbO₄ by 1.5 Å, and another search could end elsewhere."]}, "run_times": ["structure search with the learned potential PET-MAD and D3 (224 atoms): 692 s on 16 vCPUs (Intel Xeon).", "r²SCAN+rVV10 potentials and edges of a bulk crystal in our DFT code, 2 runs (8 to 12 atoms): 5 to 7 s each on 16 vCPUs (AMD EPYC).", "HSE06 band edges of a bulk crystal in our DFT code, 2 runs (8 to 12 atoms): 7 to 18 s each on 16 vCPUs (AMD EPYC, Intel Xeon).", "r²SCAN+rVV10 relaxation of a slab in our DFT code, 3 runs (96 to 224 atoms): 141 to 972 s each on 16 vCPUs (Intel Xeon).", "r²SCAN+rVV10 single point of a slab in our DFT code, 3 runs (96 to 224 atoms): 69 to 359 s each on 16 vCPUs (Intel Xeon)."]}